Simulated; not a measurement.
{"series": "Wet etching by HF with H₃O⁺, with 3 further water molecules: Si–H, with H or F on the centre", "what_changes": "the number of F groups on the centre", "about": "These values are gathered from the members' own records, and the series may have further members that aren't given here. A pair of members is compared in the methods that have both. The methods disagree on it if two put it in opposite orders, each by more than any stated margin, and it's otherwise too close to tell if one is within that margin. Signs are counted likewise. A percentage is null where the mean size is within the margin. Agreement between methods doesn't show that they're right.", "quantities": [{"quantity": "the free-energy barrier at 25 °C, in kJ/mol, as the largest rise from the separate reactants, their complex or an intermediate", "methods_and_checks": ["Each cluster is a free molecule, whose name gives the bond that breaks after a dash, or as atoms 1 and 2 of its SMILES, and one step's rate isn't a film's etch rate. The functionals' values are def2-TZVPD single points by PySCF 2.15.1, in SMD water unless another continuum is named, on B3LYP-D4's structures, which a learned potential proposed, and with B3LYP-D4's vibrations. Any CCSD(T) is Psi4 1.11's DLPNO, with MP2's correction to the basis limit and ωB97M-V's solvation. The separate reactants are the cluster alone, and the etchant with its waters, each at 1 mol/L but for water, which is pure. Every method's barrier is along the path whose top is the lowest found by ωB97M-V, though it may start from a minimum beside that path, and every method's highest free energy is on that same path, which needn't be the lowest by the other methods. These calculations missed their check against measurements. ωB97M-V's barriers are 13 kJ/mol (17%) off on average for molecules in water, and order 49 of 53 clearly different pairs rightly, but its differences are about as far off as the measured ones are large. Against films' etch rates it's 27 kJ/mol (30%) off for Si, Ge and their compounds, and 44 (54%) too low for metals' oxides. It orders only 24 of 35 clear pairs of films rightly, and wrongly makes nitride faster than silica in dilute HF, and Ge slower than Si in H₂O₂.", "The etchant's parts start together, and the cost of bringing them together from a dilute bath is left out."], "members": [{"member": "SiH₃–H", "note": "Direct. Its zero leaves out the coming together of HF and H₃O⁺ from a dilute bath, whose free energy is +21 kJ/mol by ωB97M-V at 1 mol/L, from three waters round each.", "ωB97M-V": 96.2, "PBE0-D3(BJ)": 91.7, "r²SCAN-D4": 85.6, "LC-ωPBE-D3(BJ)": 98.2, "CCSD(T)": 104.5, "ωB97M-V in C-PCM": 109.9}, {"member": "SiF₃–H", "note": "Associative. Its zero leaves out the coming together of HF and H₃O⁺ from a dilute bath, whose free energy is +21 kJ/mol by ωB97M-V at 1 mol/L, from three waters round each.", "ωB97M-V": 71.9, "PBE0-D3(BJ)": 79.5, "r²SCAN-D4": 63.3, "LC-ωPBE-D3(BJ)": 76.5, "CCSD(T)": 81.9, "ωB97M-V in C-PCM": 94.0}], "agreement": {"margin": 4.0, "all methods": {"on_each_member's_sign": {"agree": 2, "disagree": 0}, "on_each_pair's_order": {"agree": 1, "disagree": 0}}, "PBE0-D3(BJ) against ωB97M-V": {"on_each_member's_sign": {"agree": 2, "disagree": 0}, "on_each_pair's_order": {"agree": 1, "disagree": 0}, "mean_difference": 1.55, "mean_absolute_difference_as_percent_of_the_mean_size": 7.2, "mean_absolute_difference_in_changes_between_members_as_percent_of_their_mean_size": 49.8}, "r²SCAN-D4 against ωB97M-V": {"on_each_member's_sign": {"agree": 2, "disagree": 0}, "on_each_pair's_order": {"agree": 1, "disagree": 0}, "mean_difference": -9.6, "mean_absolute_difference_as_percent_of_the_mean_size": 11.4, "mean_absolute_difference_in_changes_between_members_as_percent_of_their_mean_size": 8.2}, "LC-ωPBE-D3(BJ) against ωB97M-V": {"on_each_member's_sign": {"agree": 2, "disagree": 0}, "on_each_pair's_order": {"agree": 1, "disagree": 0}, "mean_difference": 3.3, "mean_absolute_difference_as_percent_of_the_mean_size": 3.9, "mean_absolute_difference_in_changes_between_members_as_percent_of_their_mean_size": 10.7}, "CCSD(T) against ωB97M-V": {"on_each_member's_sign": {"agree": 2, "disagree": 0}, "on_each_pair's_order": {"agree": 1, "disagree": 0}, "mean_difference": 9.15, "mean_absolute_difference_as_percent_of_the_mean_size": 10.9, "mean_absolute_difference_in_changes_between_members_as_percent_of_their_mean_size": 7.0}, "ωB97M-V in C-PCM against ωB97M-V": {"on_each_member's_sign": {"agree": 2, "disagree": 0}, "on_each_pair's_order": {"agree": 1, "disagree": 0}, "mean_difference": 17.9, "mean_absolute_difference_as_percent_of_the_mean_size": 21.3, "mean_absolute_difference_in_changes_between_members_as_percent_of_their_mean_size": 34.6}}}, {"quantity": "the path's highest free energy above the separate reactants at 25 °C, in kJ/mol", "methods_and_checks": ["Each cluster is a free molecule, whose name gives the bond that breaks after a dash, or as atoms 1 and 2 of its SMILES, and one step's rate isn't a film's etch rate. The functionals' values are def2-TZVPD single points by PySCF 2.15.1, in SMD water unless another continuum is named, on B3LYP-D4's structures, which a learned potential proposed, and with B3LYP-D4's vibrations. Any CCSD(T) is Psi4 1.11's DLPNO, with MP2's correction to the basis limit and ωB97M-V's solvation. The separate reactants are the cluster alone, and the etchant with its waters, each at 1 mol/L but for water, which is pure. Every method's barrier is along the path whose top is the lowest found by ωB97M-V, though it may start from a minimum beside that path, and every method's highest free energy is on that same path, which needn't be the lowest by the other methods. These calculations missed their check against measurements. ωB97M-V's barriers are 13 kJ/mol (17%) off on average for molecules in water, and order 49 of 53 clearly different pairs rightly, but its differences are about as far off as the measured ones are large. Against films' etch rates it's 27 kJ/mol (30%) off for Si, Ge and their compounds, and 44 (54%) too low for metals' oxides. It orders only 24 of 35 clear pairs of films rightly, and wrongly makes nitride faster than silica in dilute HF, and Ge slower than Si in H₂O₂.", "The etchant's parts start together, and the cost of bringing them together from a dilute bath is left out."], "members": [{"member": "SiH₃–H", "ωB97M-V": 96.2, "PBE0-D3(BJ)": 91.7, "r²SCAN-D4": 85.6, "LC-ωPBE-D3(BJ)": 98.2, "CCSD(T)": 104.5, "ωB97M-V in C-PCM": 109.9}, {"member": "SiF₃–H", "ωB97M-V": 71.9, "PBE0-D3(BJ)": 79.5, "r²SCAN-D4": 63.3, "LC-ωPBE-D3(BJ)": 76.5, "CCSD(T)": 81.9, "ωB97M-V in C-PCM": 94.0}], "agreement": {"margin": 4.0, "all methods": {"on_each_member's_sign": {"agree": 2, "disagree": 0}, "on_each_pair's_order": {"agree": 1, "disagree": 0}}, "PBE0-D3(BJ) against ωB97M-V": {"on_each_member's_sign": {"agree": 2, "disagree": 0}, "on_each_pair's_order": {"agree": 1, "disagree": 0}, "mean_difference": 1.55, "mean_absolute_difference_as_percent_of_the_mean_size": 7.2, "mean_absolute_difference_in_changes_between_members_as_percent_of_their_mean_size": 49.8}, "r²SCAN-D4 against ωB97M-V": {"on_each_member's_sign": {"agree": 2, "disagree": 0}, "on_each_pair's_order": {"agree": 1, "disagree": 0}, "mean_difference": -9.6, "mean_absolute_difference_as_percent_of_the_mean_size": 11.4, "mean_absolute_difference_in_changes_between_members_as_percent_of_their_mean_size": 8.2}, "LC-ωPBE-D3(BJ) against ωB97M-V": {"on_each_member's_sign": {"agree": 2, "disagree": 0}, "on_each_pair's_order": {"agree": 1, "disagree": 0}, "mean_difference": 3.3, "mean_absolute_difference_as_percent_of_the_mean_size": 3.9, "mean_absolute_difference_in_changes_between_members_as_percent_of_their_mean_size": 10.7}, "CCSD(T) against ωB97M-V": {"on_each_member's_sign": {"agree": 2, "disagree": 0}, "on_each_pair's_order": {"agree": 1, "disagree": 0}, "mean_difference": 9.15, "mean_absolute_difference_as_percent_of_the_mean_size": 10.9, "mean_absolute_difference_in_changes_between_members_as_percent_of_their_mean_size": 7.0}, "ωB97M-V in C-PCM against ωB97M-V": {"on_each_member's_sign": {"agree": 2, "disagree": 0}, "on_each_pair's_order": {"agree": 1, "disagree": 0}, "mean_difference": 17.9, "mean_absolute_difference_as_percent_of_the_mean_size": 21.3, "mean_absolute_difference_in_changes_between_members_as_percent_of_their_mean_size": 34.6}}}]}